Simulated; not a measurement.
{"formula": "La13Gd3O24", "space_group": "P1", "property": "magnetic ground state among collinear orders", "method": {"name": "r²SCAN", "program": "dft", "known_error": "On compounds whose moments are Gd's in our tests, it told rightly whether a magnet has a net moment or is an antiferromagnet in 74 of 88, and gave a net moment to 14 of the 68 antiferromagnets. Its competing phases and elements may have used one too. Put on one zero, their energies agreed within 0.13 meV per atom in nine of ten, but about one magnetic run in fifty ended in another state."}, "notes": ["The moments are spins alone, and a site's is that within a sphere whose radius is about 0.4 of its atom's shortest bond.", "A label such as Gd1 counts that element's sites, in the structure's order.", "The gap in r²SCAN is typically 20 to 30% too narrow, by our tests."], "caution": "Some of these results are doubtful; see the notes after them.", "structure": {"cell": {"a": 9.745, "b": 9.745, "c": 9.749, "alpha": 109.39, "beta": 109.36, "gamma": 109.35}, "sites": [["La", "1a", 0, 0, 0], ["La", "1a", 0.0005, 0.5007, 0.4927], ["La", "1a", 0.2488, 0.7742, 0.0276], ["La", "1a", 0.2489, 0.2748, 0.5248], ["La", "1a", 0.2789, 0.0292, 0.8045], ["La", "1a", 0.4693, 0.7459, 0.7748], ["La", "1a", 0.4973, 0.0503, 0.551], ["La", "1a", 0.5256, 0.3094, 0.2746], ["La", "1a", 0.7203, 0.5273, 0.7506], ["La", "1a", 0.7492, 0.776, 0.5222], ["La", "1a", 0.7522, 0.2866, 0.0269], ["La", "1a", 0.7782, 0.0241, 0.3004], ["La", "1a", 0.9761, 0.2516, 0.7779], ["Gd", "1a", 0.0293, 0.8047, 0.2744], ["Gd", "1a", 0.2201, 0.5291, 0.2443], ["Gd", "1a", 0.5002, 0.5598, 0.0589], ["O", "1a", 0.0102, 0.0403, 0.2595], ["O", "1a", 0.0168, 0.0185, 0.7565], ["O", "1a", 0.0198, 0.2902, 0.5615], ["O", "1a", 0.2115, 0.7495, 0.7576], ["O", "1a", 0.2297, 0.509, 0.9939], ["O", "1a", 0.2297, 0.0236, 0.5431], ["O", "1a", 0.2631, 0.5182, 0.4894], ["O", "1a", 0.2766, 0.0447, 0.0642], ["O", "1a", 0.282, 0.7966, 0.2931], ["O", "1a", 0.4762, 0.5417, 0.2919], ["O", "1a", 0.4799, 0.2653, 0.489], ["O", "1a", 0.4875, 0.5051, 0.8005], ["O", "1a", 0.5063, 0.3136, 0.0145], ["O", "1a", 0.5165, 0.8081, 0.0539], ["O", "1a", 0.5218, 0.0123, 0.788], ["O", "1a", 0.7129, 0.0063, 0.5111], ["O", "1a", 0.7232, 0.7881, 0.768], ["O", "1a", 0.7372, 0.2401, 0.2523], ["O", "1a", 0.762, 0.313, 0.7924], ["O", "1a", 0.7763, 0.7546, 0.2736], ["O", "1a", 0.7856, 0.5458, 0.5358], ["O", "1a", 0.9806, 0.7382, 0.0068], ["O", "1a", 0.9862, 0.5534, 0.2656], ["O", "1a", 1.0008, 0.2607, 0.0472]], "relaxed_in": "r²SCAN", "starting_structure": "a guess, made by putting other elements into another crystal's structure, and relaxing or resizing it with learned potentials"}, "values": {"magnetic_order": "ferrimagnetic", "kind_of_order_is_decided_in_this_method": false, "net_moment_μB_per_formula_unit": 7.0, "magnetisation_T": 0.11, "site_moments_μB": {"Gd1": 6.86, "Gd2": -6.86, "Gd3": 6.87}, "list_of_orders": [{"order": "spins opposed in all of the Gd2–Gd3 pairs at 3.73 Å, all of the Gd1–Gd3 pairs at 4.25 Å, none of the Gd1–Gd2 pairs at 6.81 Å and none of the Gd1–Gd3 pairs at 7.12 Å", "energy_meV_per_magnetic_atom": -1.3}, {"order": "spins opposed in all of the Gd2–Gd3 pairs at 3.73 Å, all of the Gd1–Gd3 pairs at 4.25 Å, none of the Gd1–Gd2 pairs at 6.81 Å and all of the Gd1–Gd3 pairs at 7.12 Å", "energy_meV_per_magnetic_atom": -1.3}, {"order": "spins opposed in all of the Gd2–Gd3 pairs at 3.73 Å, all of the Gd1–Gd3 pairs at 4.25 Å, all of the Gd1–Gd2 pairs at 6.81 Å and all of the Gd1–Gd3 pairs at 7.12 Å", "energy_meV_per_magnetic_atom": -1.3}, {"order": "the ground state's order (spins opposed in all of the Gd2–Gd3 pairs at 3.73 Å, none of the Gd1–Gd3 pairs at 4.25 Å, all of the Gd1–Gd2 pairs at 6.81 Å and none of the Gd1–Gd3 pairs at 7.12 Å)", "energy_meV_per_magnetic_atom": -1.1}, {"order": "parallel spins", "energy_meV_per_magnetic_atom": 0}]}, "ground_state": {"method": "r²SCAN", "program": "dft", "energy_above_hull_meV_per_atom": 10}, "notes_on_the_results": {"notes": ["By their coarse meshes of k-points, the list's energies can be several meV off.", "The magnetic order is undecided, since the lowest states are too close to rank with confidence. One of them has opposed spins and no net moment, and the values are for another. Spins are opposed in all of the Gd2–Gd3 pairs at 3.73 Å and in all of the Gd1–Gd2 pairs at 3.73 Å.", "No state is clearly lower than this one, of those found from 32 collinear starts. The list's distances and energies, per Gd, are from rougher runs with fewer k-points, on the structure relaxed from parallel spins. With the full k-points, and relaxed only where that promised a gain, this state lies 1.1 meV per Gd below parallel spins. Relaxing this order promised next to no gain, so its structure is the one to which the parallel start relaxed. In the rougher runs, an opposed order at −1.1 meV per Gd has a gap in r²SCAN that is 0.08 eV wider than parallel spins'. The list leaves out further states, from −1.3 up."]}}